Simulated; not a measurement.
{"subject": "Segregation of S to the Σ13 (510)[001] symmetric tilt boundary of Cu (fcc)", "series": ["Guests at the Σ13 (510)[001] symmetric tilt boundary of Cu (fcc), in which the guest changes", "S at the grain boundaries of Cu (fcc), in which the boundary changes", "S at the Σ13 (510)[001] symmetric tilt boundary of fcc metals, in which the host changes"], "method": "Plane-wave PAW r²SCAN, at a cutoff of 450 eV, with no spin–orbit coupling, zero-point energy or entropy. The periodic cell has 204 sites and one guest for every 0.98 nm² of the boundary, 9.1 Å from its images. Its size is fixed, and its second boundary, whose atoms are held, is 12.1 Å away. The learned potential PET-MAD proposed forms at the boundary from 72 starts. r²SCAN relaxed 7 of those forms, mostly the likeliest to be lowest. The perfect crystal, in a cell of 108 sites, was searched likewise. The starts had the guest both on sites and in holes, and an atom that it replaces goes to the perfect crystal. A guest beside a vacancy wasn't tried, and a large one may lie lower there. Relaxations ran to 0.015 eV/Å, looser than the program's default, on 4 k-points with a Gaussian smearing of 0.25 eV. Each energy is a single point on 25 k-points, at a smearing of 0.15 eV, with a search for lower electronic states, extrapolated to no smearing. In those the program solves a few k-points and interpolates to the rest, which isn't its default, and the search's trials take a coarser mesh. The other cells' meshes are about as dense. The other methods are such single points on r²SCAN's lowest structures, scaled to their own volume of Cu: PBEsol (360 eV, lengths × 0.9964) and RPBE (360 eV, lengths × 1.0269). Neighbours are an element's atoms up to 1.25 times as far as its nearest. A segregation energy is a form's energy less that of the guest's lowest form in the perfect crystal, so a negative one means that the boundary binds it. Whether the guest would dissolve or precipitate isn't tested.", "known_errors": "In our tests on 14 cases in metals, twice the area moved the lowest segregation energy by 0.04 eV on average (6% of the mean size, and at most 0.20 eV), and the change in the work of separation by 0.05 eV on average (5% of the mean size, and at most 0.39 eV). Harder searches on other potentials found a form over 0.05 eV lower, in the bulk or at the boundary, in none of 40 random cases, and on the faces in 1 of 40.", "lab_check": "This sort missed its lab check, of segregation energies in metals. Differences between guests' enthalpies in one metal were off by 0.43 eV, or 139% of their measured size. The median of three of our higher-energy boundaries stood for a polycrystal. Ours is the lowest site's energy at 0 K, while a measurement is made hot, and averages over many sites.", "clean_boundary": {"method": "r²SCAN", "crystal": "fcc", "sigma": 13, "disorientation_deg": 22.62, "energy_J_m2": 0.942, "excess_volume_A": 0.22, "work_of_separation_J_m2": 2.78, "roomiest_hole_radius_A": 2.04, "roomiest_hole_radius_in_the_bulk_A": 1.79, "repeat_in_coincidence_cells": 1, "found_by": "A search of 1,031 trials on interatomic potentials, ranked by the learned PET-MAD, varied the grains' slide, the boundary's number of atoms and its repeat, at the crystal's composition. r²SCAN relaxed the lowest candidates, and this is the lowest of those that ended soundly, or the simplest that ties with it. Another form lies within 3% of its energy."}, "in_the_perfect_crystal": [{"form": "in place of Cu", "r²SCAN": {"site_without_the_guest": {"neighbours": "12 Cu at a mean 2.53 Å", "Voronoi_volume_A3": 11.4}, "guest_to_neighbours_A": {"Cu": [2.55, 2.55, 2.55, 2.56, 2.56, 2.56, 2.56, 2.56, 2.57, 2.57, 2.57, 2.57]}, "guest_Voronoi_volume_A3": 11.9, "largest_move_of_the_host_A": 0.04, "guest_Bader_charge_e": -0.75}}, {"form": "interstitial", "r²SCAN": {"nearest_site_of_the_clean_cell_A": 1.5, "guest_to_neighbours_A": {"Cu": [2.08, 2.12, 2.13, 2.14, 2.16, 2.23]}, "guest_Voronoi_volume_A3": 9.6, "largest_move_of_the_host_A": 0.58, "guest_Bader_charge_e": -0.8, "above_the_lowest_eV": 1.96}}], "at_the_boundary": [{"form": "in place of Cu, 1.2 Å from the plane", "such_places_per_nm2": 6.14, "r²SCAN": {"site_without_the_guest": {"neighbours": "10 Cu at a mean 2.48 Å", "Voronoi_volume_A3": 11.9}, "guest_to_neighbours_A": {"Cu": [2.26, 2.33, 2.36, 2.37, 2.42, 2.47, 2.6, 2.62]}, "guest_Voronoi_volume_A3": 12.5, "largest_move_of_the_host_A": 0.3, "guest_Bader_charge_e": -0.78, "segregation_energy_eV": -1.09}}, {"form": "near a site of Cu, whose atom it has pushed into a hole, 0.9 Å from the plane", "such_places_per_nm2": 6.14, "r²SCAN": {"site_without_the_guest": {"neighbours": "10 Cu at a mean 2.48 Å", "Voronoi_volume_A3": 11.9}, "guest_off_that_site_A": 0.77, "guest_to_neighbours_A": {"Cu": [2.26, 2.29, 2.29, 2.31, 2.39, 2.52, 2.59]}, "guest_Voronoi_volume_A3": 12.6, "largest_move_of_the_host_but_for_the_pushed_atom_A": 0.67, "guest_Bader_charge_e": -0.74, "segregation_energy_eV": -0.92}}, {"form": "interstitial, 0.2 Å from the plane", "such_places_per_nm2": 3.07, "r²SCAN": {"nearest_site_of_the_clean_cell_A": 1.76, "guest_to_neighbours_A": {"Cu": [2.17, 2.17, 2.23, 2.24, 2.25, 2.3, 2.57]}, "guest_Voronoi_volume_A3": 10.8, "largest_move_of_the_host_A": 0.56, "guest_Bader_charge_e": -0.85, "segregation_energy_eV": -0.83}}, {"form": "interstitial, 1.2 Å from the plane", "such_places_per_nm2": 6.14, "r²SCAN": {"nearest_site_of_the_clean_cell_A": 1.25, "guest_to_neighbours_A": {"Cu": [2.14, 2.26, 2.26, 2.27, 2.27, 2.5, 2.51]}, "guest_Voronoi_volume_A3": 11.1, "largest_move_of_the_host_A": 0.89, "guest_Bader_charge_e": -0.8, "segregation_energy_eV": -0.8}}, {"form": "near a site of Cu, whose atom it has pushed into a hole, on the plane", "such_places_per_nm2": 3.07, "r²SCAN": {"site_without_the_guest": {"neighbours": "14 Cu at a mean 2.79 Å", "Voronoi_volume_A3": 14.6}, "guest_off_that_site_A": 0.86, "guest_to_neighbours_A": {"Cu": [2.24, 2.24, 2.28, 2.36, 2.4]}, "guest_Voronoi_volume_A3": 13.3, "largest_move_of_the_host_but_for_the_pushed_atom_A": 0.32, "guest_Bader_charge_e": -0.72, "segregation_energy_eV": -0.76}}, {"form": "in place of Cu, on the plane (the tightest site)", "such_places_per_nm2": 3.07, "r²SCAN": {"site_without_the_guest": {"neighbours": "10 Cu at a mean 2.41 Å", "Voronoi_volume_A3": 10.6}, "guest_to_neighbours_A": {"Cu": [2.35, 2.35, 2.35, 2.35, 2.37, 2.37, 2.41, 2.42, 2.64, 2.64]}, "guest_Voronoi_volume_A3": 10.7, "largest_move_of_the_host_A": 0.09, "guest_Bader_charge_e": -0.8, "segregation_energy_eV": -0.65}}, {"form": "in place of Cu, 0.8 Å from the plane (the roomiest site)", "such_places_per_nm2": 3.07, "r²SCAN": {"site_without_the_guest": {"neighbours": "14 Cu at a mean 2.79 Å", "Voronoi_volume_A3": 14.6}, "guest_off_that_site_A": 0.81, "guest_to_neighbours_A": {"Cu": [2.38, 2.43, 2.44, 2.47, 2.52, 2.53, 2.58, 2.59]}, "guest_Voronoi_volume_A3": 14.4, "largest_move_of_the_host_A": 0.16, "guest_Bader_charge_e": -0.74, "segregation_energy_eV": -0.6}}], "lowest_form": {"segregation_energy_eV": {"r²SCAN": -1.09, "PBEsol": -0.98, "RPBE": -0.9}, "agreement": "The methods agree on the sign. In r²SCAN, PBEsol and RPBE the boundary binds the guest. They span 0.19 eV, or 17% of the largest."}, "cohesion": {"method": "The cell is parted at the weakest cut that was found for the clean boundary (others may be as weak) by 13 Å of vacuum, with a dipole correction, and relaxed. The change in the work of separation is the guest's energy on the faces less that in its lowest form at the boundary (Rice and Wang's measure), so a positive one strengthens it and a negative one embrittles it. This is ideal brittle parting, with no plasticity, and it matters only as far as the guest gathers there. r²SCAN relaxed 4 of the potential's forms on the faces.", "lab_check": "This sort passed its lab check, of the sign of a guest's effect on cohesion in metals. Most of those measurements are loose, and the size of the change is unchecked.", "with_the_guest_in_its_lowest_form_on_or_just_under_either_face": {"form": "added, 1.1 Å beyond the outermost plane of a face", "r²SCAN": {"guest_to_neighbours_A": {"Cu": [2.25, 2.27, 2.27, 2.28]}, "largest_move_of_the_host_A": 0.14, "guest_Bader_charge_e": -0.72, "change_in_work_function_eV": 0.24, "segregation_energy_eV": -2.79}, "change_in_work_of_separation_eV_per_guest": {"r²SCAN": -1.7, "PBEsol": -1.58, "RPBE": -1.57}, "at_this_coverage": {"r²SCAN": {"J_m2": -0.28, "percent_of_the_clean_work": -10.0}}, "agreement": "The methods agree on the sign. In r²SCAN, PBEsol and RPBE it lowers the work of separation of the boundary. They span 0.13 eV, or 8% of the largest."}, "with_the_guest_left_where_that_cut_finds_it": {"form": "0.5 Å beyond the outermost plane of a face, with one Cu site left empty on the other face", "r²SCAN": {"site_without_the_guest": {"neighbours": "6 Cu at a mean 2.46 Å"}, "guest_to_neighbours_A": {"Cu": [2.26, 2.27, 2.27, 2.28]}, "largest_move_of_the_host_A": 0.13, "guest_Bader_charge_e": -0.72, "change_in_work_function_eV": 0.17, "segregation_energy_eV": -2.71}, "change_in_work_of_separation_eV_per_guest": {"r²SCAN": -1.61, "PBEsol": -1.48, "RPBE": -1.49}, "at_this_coverage": {"r²SCAN": {"J_m2": -0.26, "percent_of_the_clean_work": -9.5}}, "agreement": "The methods agree on the sign. In r²SCAN, PBEsol and RPBE it lowers the work of this parting, which isn't the easiest. They span 0.13 eV, or 8% of the largest."}}, "structure": {"about": "The lowest form at the boundary, relaxed in r²SCAN, in Å, from the guest outwards. The boundary is normal to z.", "cell": [[10.727, 0.0, 0.0], [0.0, 9.116, 0.0], [0.0, 0.0, 24.288]], "atoms": "S 0.00 0.00 0.00; Cu -0.01 -0.08 2.26; Cu -0.01 -2.11 -0.99; Cu 1.79 -0.37 -1.50; Cu -1.81 -0.36 -1.49; Cu -0.01 2.10 1.21; Cu -0.01 1.54 -1.93; Cu 1.82 1.83 -0.30; Cu -1.84 1.83 -0.30; Cu 1.91 -1.73 1.45; Cu -1.93 -1.73 1.47; Cu -0.01 -0.68 -3.26; Cu 3.63 -0.03 0.09; Cu -3.65 -0.03 0.09; Cu -0.01 -3.47 1.27; Cu 1.79 1.77 2.74; Cu -1.81 1.77 2.74; Cu -0.01 3.73 -0.53; Cu -0.01 -2.13 3.47; Cu 1.79 -3.68 -0.65; Cu 1.78 -2.41 -2.88; Cu -1.81 -3.68 -0.65; Cu -1.80 -2.41 -2.87; Cu 1.77 1.12 -3.60; Cu -1.79 1.12 -3.60; Cu 3.58 -2.11 -1.01; Cu -3.60 -2.11 -1.01; Cu 3.59 -0.02 2.40; Cu 3.57 1.48 -1.94; Cu 3.59 2.08 1.24; Cu -3.60 -0.02 2.40; Cu 1.76 -0.41 3.94; Cu -3.59 1.48 -1.94; Cu -1.77 -0.41 3.94; Cu -3.60 2.08 1.24; Cu 1.78 3.32 -2.27; Cu -1.80 3.32 -2.27; Cu 1.79 3.84 1.24; Cu -1.81 3.84 1.24; Cu -0.01 1.43 4.34; Cu -0.01 3.65 3.01; Cu -0.01 -4.06 -2.57; Cu 3.55 -0.69 -3.22; Cu -3.57 -0.69 -3.22; Cu -0.01 2.92 -3.99; Cu 3.57 3.68 -0.55; Cu -3.59 3.68 -0.55; Cu 3.61 -3.49 1.23; Cu -3.63 -3.49 1.23; Cu 1.78 -3.73 3.16; Cu -1.80 -3.74 3.16; Cu -0.01 0.75 -5.33; Cu 1.78 -0.99 -5.00; Cu -1.80 -0.99 -5.00; Cu 3.58 -2.13 3.49; Cu -0.01 -2.72 -4.70; Cu -3.59 -2.13 3.49; Cu 5.35 -0.37 -1.56; Cu 5.35 1.79 -0.31; Cu -0.01 -0.70 5.68; Cu 5.36 -1.62 1.29; Cu 3.56 1.47 4.40; Cu -3.58 1.46 4.40; Cu 3.57 3.66 3.02; Cu -3.59 3.66 3.02; Cu 3.56 -4.08 -2.58; Cu 1.77 3.27 4.73; Cu -3.59 -4.08 -2.58; Cu -1.79 3.27 4.72; Cu 3.56 2.90 -3.99; Cu -3.59 2.91 -3.99; Cu 1.77 -2.43 5.35; Cu -1.79 -2.43 5.35; Cu 5.35 1.77 2.78; Cu 1.76 1.09 6.05; Cu -1.79 1.09 6.05; Cu 3.56 0.75 -5.33; Cu -3.59 0.74 -5.33; Cu 1.77 2.50 -5.71; Cu 1.78 -4.45 -4.37; Cu -1.80 2.50 -5.71; Cu -1.80 -4.45 -4.37; Cu 3.56 -2.72 -4.70; Cu -0.01 -4.11 5.04; Cu -3.59 -2.72 -4.70; Cu 5.35 -2.42 -2.89; Cu 5.35 1.11 -3.61; Cu 5.35 -3.72 -0.69; Cu 5.35 3.30 -2.28; Cu 5.36 3.83 1.24; Cu 5.35 -0.39 4.00; Cu 3.55 -0.70 5.68; Cu -3.57 -0.70 5.68; Cu -0.02 -1.30 -6.81; Cu -0.01 2.87 6.43; Cu 5.35 -3.73 3.16; Cu 1.77 0.37 -7.11; Cu -1.80 0.37 -7.11; Cu 1.77 -3.03 -6.47; Cu -1.80 -3.03 -6.47; Cu 5.35 -0.99 -4.99; Cu 3.56 -4.11 5.05; Cu -3.59 -4.11 5.05; Cu -0.01 4.29 -6.09; Cu -0.01 -2.74 7.16; Cu -0.02 2.10 -7.43; Cu 1.77 -1.01 7.46; Cu -1.80 -1.01 7.46; Cu 3.56 -1.30 -6.81; Cu -3.59 -1.30 -6.81; Cu -0.01 0.73 7.79; Cu 5.35 3.28 4.74; Cu 3.56 2.88 6.45; Cu -3.58 2.88 6.45; Cu 5.35 -2.44 5.35; Cu 5.35 1.09 6.06; Cu 5.35 2.50 -5.71; Cu 5.35 -4.46 -4.37; Cu 3.56 4.29 -6.10; Cu -3.59 4.29 -6.09; Cu 1.77 -4.48 6.83; Cu -1.80 -4.48 6.83; Cu 3.56 -2.74 7.16; Cu -3.59 -2.74 7.16; Cu 3.56 2.10 -7.43; Cu -3.59 2.10 -7.43; Cu 3.56 0.73 7.78; Cu -3.59 0.73 7.78; Cu 1.77 2.48 8.16; Cu -1.80 2.48 8.16; Cu -0.02 -3.34 -8.17; Cu 1.77 3.91 -7.77; Cu -1.80 3.91 -7.77; Cu 5.35 0.37 -7.11; Cu 5.35 -3.03 -6.47; Cu 1.77 -1.61 -8.68; Cu -1.81 -1.61 -8.68; Cu -0.02 -0.02 -9.02; Cu 5.35 -1.01 7.45; Cu -0.02 -1.31 9.26; Cu 1.77 1.70 -9.15; Cu -1.81 1.70 -9.15; Cu 3.56 -3.34 -8.17; Cu -3.59 -3.34 -8.18; Cu -0.02 4.27 8.55; Cu 1.77 -3.05 8.93; Cu -1.80 -3.05 8.93; Cu 3.56 -0.02 -9.02; Cu -3.59 -0.02 -9.02; Cu 1.77 0.36 9.57; Cu -1.80 0.36 9.57; Cu 5.35 -4.48 6.83; Cu 3.56 -1.31 9.26; Cu -3.59 -1.31 9.26; Cu 5.35 2.48 8.16; Cu -0.02 3.61 -9.40; Cu -0.02 2.09 9.89; Cu 3.56 4.28 8.55; Cu 5.35 3.91 -7.77; Cu -3.59 4.27 8.55; Cu 5.35 -1.61 -8.67; Cu 1.77 -3.70 -9.76; Cu -1.81 -3.70 -9.76; Cu 3.56 3.61 -9.40; Cu -3.59 3.61 -9.40; Cu 3.56 2.09 9.88; Cu -3.59 2.09 9.88; Cu 5.34 1.70 -9.15; Cu 5.35 -3.04 8.93; Cu 5.35 0.36 9.56; Cu -0.02 1.54 -10.92; Cu 1.77 -0.29 -10.92; Cu -1.81 -0.29 -10.92; Cu 1.77 3.90 10.22; Cu -1.80 3.90 10.22; Cu -0.02 -2.13 -10.92; Cu -0.02 -3.35 10.62; Cu 1.77 -1.61 11.13; Cu -1.81 -1.61 11.13; Cu -0.02 -0.02 11.47; Cu 1.77 3.30 -10.92; Cu -1.81 3.30 -10.92; Cu 3.56 1.54 -10.92; Cu -3.59 1.54 -10.92; Cu 3.56 -2.13 -10.92; Cu -3.59 -2.13 -10.92; Cu 3.56 -3.34 10.63; Cu -3.59 -3.34 10.63; Cu 5.34 -3.70 -9.76; Cu 1.77 1.70 11.60; Cu -1.81 1.70 11.60; Cu 3.56 -0.02 11.47; Cu -3.59 -0.02 11.47; Cu 5.34 -0.29 -10.92; Cu 5.35 3.90 10.22; Cu -0.02 3.61 11.85; Cu 5.34 -1.61 11.13; Cu 5.34 3.30 -10.92; Cu 1.77 -3.70 -12.07; Cu -1.81 -3.70 -12.07; Cu 5.34 1.70 11.60; Cu 3.56 3.61 11.85; Cu -3.59 3.61 11.85; Cu 5.34 -3.70 -12.07"}, "run_times": ["relaxations with the learned potential PET-MAD, which propose the guest's sites, 3 runs (108 to 204 atoms): 130 to 477 s each on 16 vCPUs (AMD EPYC, Intel Xeon).", "r²SCAN relaxation, 4 runs (108 to 109 atoms): 79 to 245 s each on 8 vCPUs (AMD EPYC).", "r²SCAN single point, with a search for lower electronic states, in the DFT code (108 atoms): 354 s on 16 vCPUs (AMD EPYC).", "r²SCAN single point, with a search for lower electronic states, in the DFT code, 14 runs (108 to 205 atoms): 29 to 78 s each on one H200.", "PBEsol stresses of the perfect crystal, for its lattice, in the DFT code (1 atoms): 4 s on 16 vCPUs (AMD EPYC).", "PBEsol single point, with a search for lower electronic states, in the DFT code, 2 runs (108 atoms): 319 to 324 s each on 8 vCPUs (AMD EPYC).", "RPBE stresses of the perfect crystal, for its lattice, in the DFT code (1 atoms): 5 s on 16 vCPUs (AMD EPYC).", "RPBE single point, with a search for lower electronic states, in the DFT code, 2 runs (108 atoms): 350 to 466 s each on 8 vCPUs (AMD EPYC).", "r²SCAN relaxation, 14 runs (204 to 205 atoms): 209 to 509 s each on 16 vCPUs (AMD EPYC, Intel Xeon).", "PBEsol single point, with a search for lower electronic states, in the DFT code, 2 runs (204 atoms): 717 to 1,333 s each on 16 vCPUs (AMD EPYC, Intel Xeon).", "RPBE single point, with a search for lower electronic states, in the DFT code, 2 runs (204 atoms): 878 to 913 s each on 16 vCPUs (AMD EPYC).", "r²SCAN relaxation, 4 runs (204 to 205 atoms): 13 to 16 s each on one H200.", "PBEsol single point, with a search for lower electronic states, in the DFT code, 3 runs (204 to 205 atoms): 37 to 43 s each on one H200.", "RPBE single point, with a search for lower electronic states, in the DFT code, 3 runs (204 to 205 atoms): 38 to 39 s each on one H200."]}